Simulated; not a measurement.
{"formula": "La3PtGe3", "space_group": "C2/m", "property": "orbital make-up of the electronic states", "method": {"name": "r²SCAN, with Löwdin's projections of the states", "program": "our DFT code", "known_error": "In our tests on 61 crystals, our DFT code and VASP agreed within 0.05 eV on a centre and 1 point on a share nine times in ten, but another choice of orbitals often changes a share by 10 to 60% of itself, and typically moves a centre by 0.1 eV, or by 0.3 for an early metal's d and 0.7 for a metal's p."}, "notes": ["Our DFT code projects the states on free atoms' orbitals, made orthogonal by Löwdin's method, and our own script averages over energy, so counts and shares are approximate.", "A shell's centre is the mean energy of the middle 80% of its filled states, over all its element's atoms, and its marks are the means around their 10% and 90% points. Its count includes its share of the bonds, so a formally empty shell has one too.", "Energies are from the Fermi level, and states are counted down to −12 eV, or −17 for La 5d, Ge 4s and Ge 4p. A shell may have gaps between its marks, so its centre is a mean and needn't be a level. Weight in a distant band can pull a mark far out, and the centre too.", "Densities of states are of both spins, and are converged to about 5%, except beside narrow peaks and in dips. Those at the Fermi level are averaged over about 0.1 eV, so beside a steep edge they take in its tail.", "The rest of the states lies in shells that aren't named, such as most elements' outer s, or in no orbital, as between the atoms. Most metals' empty p shells aren't projected on, so their neighbours' counts and shares take in part of that weight.", "The d shell of La is wide enough to take in part of the neighbours' states, so its weight in the filled states and at the Fermi level can be too high.", "The f shell of La is empty in the free atom, so its count is mixed in from other states, and its weight in the filled states and at the Fermi level depends much on the projection.", "These states are calculated without spin–orbit coupling, which would split Pt 5d.", "The remaining notes are on the crystal's structure and ground state.", "r²SCAN can give a metal moments that are too large, or that the real one lacks, and can choose the wrong order."], "caution": "The crystal's structure or ground state is in some doubt; see the notes after the results.", "values": {"filled_shells": {"La 5d": {"electrons_per_atom": 2.1, "centre_eV": -2.26, "lower_mark_eV": -7.0, "upper_mark_eV": -0.4}, "La 4f": {"electrons_per_atom": 0.2, "centre_eV": -1.79, "lower_mark_eV": -5.0, "upper_mark_eV": -0.3}, "Pt 5d": {"electrons_per_atom": 8.9, "centre_eV": -3.55, "lower_mark_eV": -4.6, "upper_mark_eV": -2.0}, "Ge 4s": {"electrons_per_atom": 1.3, "centre_eV": -8.59, "lower_mark_eV": -10.1, "upper_mark_eV": -4.9}, "Ge 4p": {"electrons_per_atom": 2.8, "centre_eV": -2.53, "lower_mark_eV": -5.5, "upper_mark_eV": -0.8}}, "states_at_the_fermi_level_per_eV_per_atom": 0.32, "mean_states_per_eV_per_atom_in_ranges_from_the_fermi_level": {"−1.5 to 0 eV": 0.57, "−0.3 to 0 eV": 0.37, "0 to 0.3 eV": 0.58, "0 to 1.5 eV": 0.67}, "shares_at_the_fermi_level_percent": {"La 5d": 56, "Ge 4p": 22, "La 4f": 6, "Pt 5d": 6, "Ge 4s": 2, "the rest": 8}, "states_at_the_fermi_level_per_eV_per_atom_of_its_element": {"La 5d": 0.43, "La 4f": 0.048, "Pt 5d": 0.13, "Ge 4s": 0.016, "Ge 4p": 0.16}}, "structure": {"cell": {"a": 11.296, "b": 4.462, "c": 15.265, "beta": 112.96}, "sites": [["La", "4i", 0.0863, 0, 0.3987], ["La", "4i", 0.1009, 0, 0.9243], ["La", "4i", 0.2664, 0, 0.2243], ["Pt", "4i", 0.2135, 0, 0.6318], ["Ge", "4i", 0.3836, 0, 0.4451], ["Ge", "4i", 0.3893, 0, 0.9257], ["Ge", "4i", 0.4429, 0, 0.7722]], "relaxed_in": "r²SCAN", "starting_structure": "a guess, made by putting other elements into a known structure and scaling its cell"}, "ground_state": {"method": "r²SCAN", "program": "our DFT code", "energy_above_hull_meV_per_atom": 14, "magnetic_order": "ferromagnetic", "kind_of_order_is_decided_in_this_method": false}, "notes_on_the_results": {"notes": ["Within 1.5 eV of the Fermi level the density of states, per eV and atom and averaged over about 0.1 eV, is highest (0.99) at the upper end of that range. Within 1.5 eV of the Fermi level it is lowest (0.29) at −0.10 eV.", "The remaining notes are on the crystal's structure and ground state.", "The crystal's relaxation moved far from the starting structure.", "The magnetic order is undecided, since the lowest states are too close to rank with confidence."]}, "run_times": {"this_property": ["Our DFT code, r²SCAN single point with density of states (14 atoms, 9×9×9 k-mesh, 16×16×16 k-mesh for the density of states, spin-polarised): 9.9 min on 16 vCPUs (AMD EPYC)."]}}